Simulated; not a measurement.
{"series": "Adsorption of compounds of Zr on hydroxylated monoclinic HfO₂(-111), with 2.3 terminal OH and 2.3 bridging OH per nm²", "what_changes": "the ligands", "about": "These values are gathered from the members' own records, and the series may have further members that aren't given here. A pair of members is compared in the methods that have both. The methods disagree on it if two put it in opposite orders, each by more than any stated margin, and it's otherwise too close to tell if one is within that margin. Signs are counted likewise. A percentage is null where the mean size is within the margin. Agreement between methods doesn't show that they're right.", "quantities": [{"quantity": "adsorption energy, in eV", "methods_and_checks": ["Plane-wave PAW DFT, with one adsorbate in a periodic slab's cell. A learned potential proposed the poses, r²SCAN+rVV10 relaxed the best, and the other functionals took its lowest structure, which they relaxed again on metals and left as it was elsewhere, so another form may be lower in them. Each value is for the lowest structure found in which the adsorbate stays whole, counted from the clean slab and the free adsorbate, and is negative for binding. A member that reacted in every start, or in effect in its lowest structure, is missing. Reactions weren't searched for and no barrier was calculated, so a member with no remark on a lower product may be only metastable too. Members can also differ in their cell, as each one's coverage shows, and unlike surfaces in their slab's thickness and in how fully they're ended."], "members": [{"member": "ZrCl4", "note": "0.8 per nm²; Zr bonded to the surface's O at 1.98 Å, with 1 O–H bond of the slab opened; the search also met a lower product of a reaction, at -3.13 eV in r²SCAN+rVV10; its class is unchecked against measurements", "r²SCAN+rVV10": -3.03, "rev-vdW-DF2": -2.49, "RPBE-D3": -2.01, "HSE06-D3": -3.27, "ωB97M-V": -3.22}, {"member": "Zr(NMe2)4", "note": "0.8 per nm²; Zr bonded to the surface's O at 2.17 Å, hydrogen-bonded; the search also met a lower product of a reaction, at -4.16 eV in r²SCAN+rVV10; its class is unchecked against measurements", "r²SCAN+rVV10": -3.22, "rev-vdW-DF2": -2.51, "RPBE-D3": -2.45, "HSE06-D3": -3.23, "ωB97M-V": -3.41}, {"member": "ZrCp(NMe2)3", "note": "0.8 per nm²; N bonded to the surface's Hf at 2.41 Å, hydrogen-bonded; its class is unchecked against measurements", "r²SCAN+rVV10": -1.59, "rev-vdW-DF2": -1.15, "RPBE-D3": -1.33, "HSE06-D3": -1.72, "ωB97M-V": -1.71}], "agreement": {"margin": 0.05, "all methods": {"on_each_member's_sign": {"agree": 3, "disagree": 0}, "on_each_pair's_order": {"agree": 2, "disagree": 0, "too_close_to_tell": 1}}, "rev-vdW-DF2 against r²SCAN+rVV10": {"on_each_member's_sign": {"agree": 3, "disagree": 0}, "on_each_pair's_order": {"agree": 2, "disagree": 0, "too_close_to_tell": 1}, "mean_difference": 0.563, "mean_absolute_difference_as_percent_of_the_mean_size": 21.6, "mean_absolute_difference_in_changes_between_members_as_percent_of_their_mean_size": 16.6}, "RPBE-D3 against r²SCAN+rVV10": {"on_each_member's_sign": {"agree": 3, "disagree": 0}, "on_each_pair's_order": {"agree": 3, "disagree": 0}, "mean_difference": 0.683, "mean_absolute_difference_as_percent_of_the_mean_size": 26.1, "mean_absolute_difference_in_changes_between_members_as_percent_of_their_mean_size": 46.6}, "HSE06-D3 against r²SCAN+rVV10": {"on_each_member's_sign": {"agree": 3, "disagree": 0}, "on_each_pair's_order": {"agree": 2, "disagree": 0, "too_close_to_tell": 1}, "mean_difference": -0.127, "mean_absolute_difference_as_percent_of_the_mean_size": 4.8, "mean_absolute_difference_in_changes_between_members_as_percent_of_their_mean_size": 14.1}, "ωB97M-V against r²SCAN+rVV10": {"on_each_member's_sign": {"agree": 3, "disagree": 0}, "on_each_pair's_order": {"agree": 3, "disagree": 0}, "mean_difference": -0.167, "mean_absolute_difference_as_percent_of_the_mean_size": 6.4, "mean_absolute_difference_in_changes_between_members_as_percent_of_their_mean_size": 4.3}}}]}